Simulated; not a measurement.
{"material": "F-43m CdSe(110) on I4₁/amd ScVO₄(100)", "family": "junctions of semiconductors and insulators", "design": {"substrate": "ScVO4", "film": "CdSe F-43m", "fit": 1}, "method": "One abrupt interface between two stoichiometric slabs in vacuum, at 0 K, with the film strained to the substrate. Indices are on the axes of each space group's standard setting. Each crystal was relaxed beforehand in r²SCAN+rVV10 in VASP. The learned potential PET-MAD ranked its faces and endings, and with D3 chose the arrangement, and but for magnetic metals and some other magnets set the film's thinning and inner displacements and each slab's far face, which DFT holds as they are. r²SCAN+rVV10 in our DFT code (PAW, 480 eV, dipole correction) relaxed up to 6 Å on each side of the interface, and the same atoms of each slab alone, for up to three pairs of endings. The values are those of the pair with the highest work of separation less the cost of its two cuts, which is the potential's less what the bare slabs gain in DFT. Band edges are those of the unstrained bulk crystals in HSE06, plus any spin–orbit shift from r²SCAN in VASP, lined up by the atoms' potentials in each slab's middle, and followed to the interface along any field there.", "check_against_measurements": {"summary": "The valence offsets were compared with published measurements on 103 pairs, whatever face was measured, and the conduction offsets on 40, many of them derived from measured gaps. They were 0.91 and 0.93 eV off (root mean square). Half of the valence offsets were within 0.38 eV, but 19 missed by over 1 eV, and the worst by 3.9 eV. Sorted afterwards, those with a face that is said to be made neutral by a partly filled plane, or with a warning of a field, did no better than predicting no change, and those with a gap of over 6 eV were about 1.2 eV off. The work and the dipole are unchecked. About a fifth of the library was added after this comparison: most of its magnets, ordered alloys and semimetals, every crystal of over 24 atoms, and those with Pr, Nd or a noble gas.", "properties": {"valence offset": {"bar": "missed, with a mean error in a change of 0.92 eV, against a bar of 0.35 and 1.76 for predicting no change", "least_change_taken_as_resolved": "0.95 eV"}, "conduction offset": {"bar": "missed, with a mean error in a change of 0.70 eV, against a bar of 0.35 and 1.42 for predicting no change", "least_change_taken_as_resolved": "0.95 eV"}}}, "known_limit": "Our DFT code often warns that a k-mesh, which is shifted off Γ, lacks the crystal's symmetry. For 107 bulk crystals with that warning, the HSE06 gaps were within 0.1 eV of VASP's. Its effect on the slabs is untested.", "warnings": ["Nothing tests how far the two crystals would react in time, or whether this interface could be grown. Other faces, endings or oxygen contents can give very different values."], "substrate": {"formula": "ScVO4", "space_group": "I4_1/amd", "lattice_lengths_A": [6.775, 6.775, 6.118], "face": "(100)", "cells_in_the_ending": 1, "outer_planes_before_relaxing": "O₂, Sc₂V₂O₄ at 1.3 Å, O₂ at 2.6 Å", "on_the_relaxed_bare_face": "each element's outermost atom lies at a depth of 0.0 Å for O, 1.2 Å for V and 1.3 Å for Sc", "hse06_gap_eV": 4.14, "r2scan_rvv10_gap_without_spin_orbit_coupling_eV": 2.99, "spin_orbit_coupling_included": false, "bare_ionisation_energy_eV": 8.79, "bare_electron_affinity_eV": 4.65}, "film": {"formula": "CdSe", "space_group": "F-43m", "lattice_lengths_A": [6.111, 6.111, 6.111], "face": "(110)", "cells_in_the_ending": 1, "outer_planes_before_relaxing": "CdSe, CdSe at 2.2 Å", "on_the_relaxed_bare_face": "each element's outermost atom lies at a depth of 0.0 Å for Se and 0.7 Å for Cd", "note": "The lattice lengths are the unstrained crystal's, and the bare levels the strained film's.", "hse06_gap_eV": 1.39, "r2scan_rvv10_gap_without_spin_orbit_coupling_eV": 1.01, "spin_orbit_coupling_included": true, "bare_ionisation_energy_eV": 6.15, "bare_electron_affinity_eV": 4.76}, "fit": "3 cells of CdSe(110) on 2 of ScVO₄(100), with [001] along [001], in 82.9 Å² and 210 atoms; the film is strained by +4.5% and +0.1% in the plane and −1.7% along its normal", "values": {"valence_offset_eV": 2.57, "conduction_offset_eV": -0.18, "work_of_separation_J_per_m2": 0.58, "shortest_distance_across_A": 2.37, "interface_dipole_eV": -0.07, "alignment": "straddling (type I), with the lower conduction edge in CdSe and the higher valence edge in CdSe"}, "standard_errors": {}, "definitions": {"valence_offset_eV": "The film's valence edge less the substrate's.", "conduction_offset_eV": "The film's conduction edge less the substrate's.", "work_of_separation_J_per_m2": "The energy to part the interface into two relaxed slabs, with the film still strained.", "shortest_distance_across_A": "The shortest distance between an atom of the substrate and one of the film.", "interface_dipole_eV": "How far joining raises the film's levels against the substrate's, from where a common vacuum level puts them."}, "search": ["the learned potential PET-MAD, with D3's dispersion, relaxed 32 placings, and has a work of separation of 0.59 J/m² for this one", "ScVO₄ ends, before relaxing and in one cell of its face, in O₂, Sc₂V₂O₄ at 1.3 Å, O₂ at 2.6 Å", "CdSe ends, before relaxing and in one cell of its face, in CdSe, CdSe at 2.2 Å"], "other_endings": [], "bonding": "shortest distance across 2.37 Å (Cd–O, the film's atom first); contacts within 1.17 times their covalent radii and 0.7 Å of both atoms' shortest: Cd–O 3.6 per nm² at 2.37–2.40 Å, Se–Sc 3.6 per nm² at 2.96–3.16 Å", "structure": {"cell_A": [[6.118, 0.0, 0.0], [0.0, 13.55, 0.0], [0.0, 0.0, 56.0]], "symbols": "O O Sc Sc V V O O O O O O O O Sc Sc V V O O O O O O O O Sc Sc V V O O O O O O O O Sc Sc V V O O O O O O O O Sc Sc V V O O O O O O O O Sc Sc V V O O O O O O O O Sc Sc V V O O O O O O O O Sc Sc V V O O O O O O O O Sc Sc V V O O O O O O O O Sc Sc V V O O O O O O O O Sc Sc V V O O O O O O O O Sc Sc V V O O O O O O Cd Se Cd Se Cd Se Cd Se Cd Se Cd Se Cd Se Cd Se Cd Se Cd Se Cd Se Cd Se Cd Se Cd Se Cd Se Cd Se Cd Se Cd Se Cd Se Cd Se Cd Se Cd Se Cd Se Cd Se Cd Se Cd Se Cd Se Cd Se Cd Se Cd Se Cd Se Cd Se Cd Se", "substrate_atoms": 144, "positions_from_the_learned_potential_A": [[4.9, 3.38, 6.8], [5.81, 13.55, 6.8], [1.47, 13.55, 8.12], [3.13, 3.38, 8.12], [6.1, 3.39, 7.94], [4.61, 13.55, 7.95], [1.12, 2.09, 7.9], [3.47, 1.29, 7.9], [1.12, 4.68, 7.89], [3.47, 5.48, 7.89], [5.66, 13.54, 9.33], [5.05, 3.39, 9.33], [1.95, 13.55, 10.11], [2.64, 3.39, 10.11], [4.61, 3.39, 11.39], [6.1, 13.55, 11.39], [3.06, 13.55, 11.42], [1.53, 3.39, 11.42], [4.15, 5.47, 11.42], [0.44, 4.69, 11.42], [4.15, 1.31, 11.42], [0.44, 2.08, 11.42], [2.62, 3.39, 12.71], [1.97, 0.0, 12.71], [5.02, 3.39, 13.48], [5.68, 0.0, 13.48], [1.53, 0.0, 14.79], [3.06, 3.39, 14.79], [0.0, 3.39, 14.79], [4.59, 0.0, 14.79], [1.09, 2.08, 14.79], [3.5, 1.31, 14.79], [1.09, 4.7, 14.79], [3.5, 5.47, 14.79], [5.68, 0.0, 16.1], [5.02, 3.39, 16.1], [1.97, 0.0, 16.87], [2.62, 3.39, 16.87], [4.59, 3.39, 18.18], [0.0, 0.0, 18.18], [3.06, 0.0, 18.18], [1.53, 3.39, 18.18], [4.15, 5.47, 18.18], [0.44, 4.7, 18.18], [4.15, 1.31, 18.18], [0.44, 2.08, 18.18], [2.62, 3.39, 19.49], [1.97, 0.0, 19.49], [5.02, 3.39, 20.26], [5.68, 0.0, 20.26], [1.53, 0.0, 21.54], [3.04, 3.4, 21.56], [6.12, 3.39, 21.56], [4.58, 0.0, 21.54], [1.09, 2.09, 21.56], [3.5, 1.31, 21.56], [1.09, 4.69, 21.56], [3.5, 5.47, 21.57], [5.72, 0.0, 22.82], [5.01, 3.39, 22.87], [1.96, 0.0, 23.64], [2.6, 3.43, 23.66], [4.58, 3.4, 24.88], [0.05, 0.0, 24.77], [3.11, 0.0, 24.92], [1.56, 3.4, 25.02], [4.13, 5.46, 24.98], [0.36, 4.65, 25.08], [4.24, 1.3, 24.89], [0.54, 2.04, 24.98], [2.73, 3.46, 26.24], [2.15, 0.01, 26.29], [4.9, 10.16, 6.8], [5.81, 6.77, 6.8], [1.47, 6.77, 8.12], [3.13, 10.16, 8.12], [6.1, 10.16, 7.94], [4.61, 6.77, 7.95], [1.12, 8.87, 7.9], [3.47, 8.07, 7.9], [1.12, 11.45, 7.89], [3.47, 12.25, 7.89], [5.66, 6.77, 9.33], [5.05, 10.16, 9.33], [1.95, 6.77, 10.11], [2.64, 10.16, 10.11], [4.61, 10.16, 11.39], [6.1, 6.77, 11.39], [3.06, 6.77, 11.42], [1.53, 10.16, 11.42], [4.15, 12.24, 11.42], [0.44, 11.46, 11.42], [4.15, 8.08, 11.42], [0.44, 8.86, 11.42], [2.62, 10.16, 12.71], [1.97, 6.77, 12.71], [5.02, 10.16, 13.48], [5.68, 6.77, 13.48], [1.53, 6.77, 14.79], [3.06, 10.16, 14.79], [0.0, 10.16, 14.79], [4.59, 6.77, 14.79], [1.09, 8.85, 14.79], [3.5, 8.08, 14.79], [1.09, 11.47, 14.79], [3.5, 12.24, 14.79], [5.68, 6.77, 16.1], [5.02, 10.16, 16.1], [1.97, 6.77, 16.87], [2.62, 10.16, 16.87], [4.59, 10.16, 18.18], [0.0, 6.77, 18.18], [3.06, 6.77, 18.18], [1.53, 10.16, 18.18], [4.15, 12.24, 18.18], [0.44, 11.47, 18.18], [4.15, 8.08, 18.18], [0.44, 8.85, 18.18], [2.62, 10.16, 19.49], [1.97, 6.77, 19.49], [5.02, 10.16, 20.26], [5.68, 6.77, 20.26], [1.54, 6.78, 21.56], [3.05, 10.15, 21.56], [6.12, 10.17, 21.55], [4.59, 6.78, 21.56], [1.08, 8.86, 21.56], [3.49, 8.08, 21.57], [1.09, 11.47, 21.55], [3.5, 12.24, 21.56], [5.67, 6.78, 22.89], [5.01, 10.17, 22.86], [1.93, 6.77, 23.65], [2.6, 10.13, 23.66], [4.58, 10.16, 24.87], [0.0, 6.78, 24.95], [3.01, 6.78, 24.98], [1.56, 10.15, 25.01], [4.24, 12.26, 24.89], [0.54, 11.52, 24.97], [4.13, 8.1, 24.97], [0.37, 8.91, 25.08], [2.74, 10.1, 26.23], [1.88, 6.78, 26.2], [4.04, 4.54, 48.53], [5.17, 6.8, 49.2], [0.53, 6.8, 47.04], [1.99, 4.54, 46.91], [3.6, 4.53, 44.78], [5.06, 6.79, 44.85], [0.5, 6.78, 42.7], [1.96, 4.52, 42.7], [3.56, 4.52, 40.58], [5.02, 6.78, 40.58], [0.5, 6.78, 38.46], [1.96, 4.52, 38.46], [3.56, 4.52, 36.33], [5.02, 6.78, 36.33], [0.5, 6.78, 34.21], [1.96, 4.52, 34.21], [3.58, 4.53, 32.09], [5.04, 6.79, 32.07], [0.48, 6.79, 29.86], [1.93, 4.55, 30.01], [3.68, 4.51, 28.09], [5.03, 6.79, 27.78], [4.04, 9.06, 48.53], [5.17, 11.31, 49.2], [0.53, 11.31, 47.04], [1.99, 9.05, 46.91], [3.6, 9.04, 44.78], [5.06, 11.3, 44.85], [0.5, 11.3, 42.7], [1.96, 9.04, 42.7], [3.56, 9.04, 40.58], [5.02, 11.3, 40.58], [0.5, 11.3, 38.46], [1.96, 9.04, 38.46], [3.56, 9.04, 36.33], [5.02, 11.3, 36.33], [0.5, 11.3, 34.21], [1.96, 9.04, 34.21], [3.58, 9.03, 32.09], [5.04, 11.29, 32.09], [0.51, 11.3, 29.91], [1.93, 9.04, 30.01], [3.69, 9.07, 28.1], [5.09, 11.32, 27.83], [4.04, 0.02, 48.53], [5.17, 2.28, 49.2], [0.53, 2.28, 47.04], [1.99, 0.02, 46.91], [3.6, 0.01, 44.78], [5.06, 2.27, 44.85], [0.5, 2.26, 42.7], [1.96, 0.0, 42.7], [3.56, 0.0, 40.58], [5.02, 2.26, 40.58], [0.5, 2.26, 38.46], [1.96, 0.0, 38.46], [3.56, 0.0, 36.33], [5.02, 2.26, 36.33], [0.5, 2.26, 34.21], [1.96, 0.0, 34.21], [3.61, 0.01, 32.12], [5.04, 2.28, 32.09], [0.51, 2.28, 29.91], [1.93, 0.02, 30.07], [3.66, 0.02, 28.12], [5.09, 2.26, 27.82]], "relaxed_positions_A": [[4.9, 3.38, 6.8], [5.81, 13.55, 6.8], [1.47, 13.55, 8.12], [3.13, 3.38, 8.12], [6.1, 3.39, 7.94], [4.61, 13.55, 7.95], [1.12, 2.09, 7.9], [3.47, 1.29, 7.9], [1.12, 4.68, 7.89], [3.47, 5.48, 7.89], [5.66, 13.54, 9.33], [5.05, 3.39, 9.33], [1.95, 13.55, 10.11], [2.64, 3.39, 10.11], [4.61, 3.39, 11.39], [6.1, 13.55, 11.39], [3.06, 13.55, 11.42], [1.53, 3.39, 11.42], [4.15, 5.47, 11.42], [0.44, 4.69, 11.42], [4.15, 1.31, 11.42], [0.44, 2.08, 11.42], [2.62, 3.39, 12.71], [1.97, 0.0, 12.71], [5.02, 3.39, 13.48], [5.68, 0.0, 13.48], [1.53, 0.0, 14.79], [3.06, 3.39, 14.79], [0.0, 3.39, 14.79], [4.59, 0.0, 14.79], [1.09, 2.08, 14.79], [3.5, 1.31, 14.79], [1.09, 4.7, 14.79], [3.5, 5.47, 14.79], [5.68, 0.0, 16.1], [5.02, 3.39, 16.1], [1.97, 0.0, 16.87], [2.62, 3.39, 16.87], [4.59, 3.39, 18.18], [0.0, 0.0, 18.18], [3.06, 0.0, 18.18], [1.53, 3.39, 18.18], [4.15, 5.47, 18.18], [0.44, 4.7, 18.18], [4.15, 1.31, 18.18], [0.44, 2.08, 18.18], [2.62, 3.39, 19.49], [1.97, 0.0, 19.49], [5.02, 3.39, 20.26], [5.68, 0.0, 20.26], [1.52, 0.0, 21.56], [3.05, 3.4, 21.58], [6.12, 3.39, 21.56], [4.57, 0.0, 21.54], [1.09, 2.08, 21.55], [3.5, 1.31, 21.55], [1.08, 4.7, 21.56], [3.5, 5.47, 21.56], [5.71, 0.0, 22.82], [5.02, 3.38, 22.87], [1.95, 0.0, 23.63], [2.6, 3.43, 23.64], [4.6, 3.39, 24.91], [0.05, 0.0, 24.79], [3.11, 0.0, 24.9], [1.56, 3.4, 25.01], [4.13, 5.46, 24.97], [0.36, 4.64, 25.06], [4.24, 1.29, 24.87], [0.55, 2.03, 24.96], [2.74, 3.45, 26.22], [2.15, 0.0, 26.27], [4.9, 10.16, 6.8], [5.81, 6.77, 6.8], [1.47, 6.77, 8.12], [3.13, 10.16, 8.12], [6.1, 10.16, 7.94], [4.61, 6.77, 7.95], [1.12, 8.87, 7.9], [3.47, 8.07, 7.9], [1.12, 11.45, 7.89], [3.47, 12.25, 7.89], [5.66, 6.77, 9.33], [5.05, 10.16, 9.33], [1.95, 6.77, 10.11], [2.64, 10.16, 10.11], [4.61, 10.16, 11.39], [6.1, 6.77, 11.39], [3.06, 6.77, 11.42], [1.53, 10.16, 11.42], [4.15, 12.24, 11.42], [0.44, 11.46, 11.42], [4.15, 8.08, 11.42], [0.44, 8.86, 11.42], [2.62, 10.16, 12.71], [1.97, 6.77, 12.71], [5.02, 10.16, 13.48], [5.68, 6.77, 13.48], [1.53, 6.77, 14.79], [3.06, 10.16, 14.79], [0.0, 10.16, 14.79], [4.59, 6.77, 14.79], [1.09, 8.85, 14.79], [3.5, 8.08, 14.79], [1.09, 11.47, 14.79], [3.5, 12.24, 14.79], [5.68, 6.77, 16.1], [5.02, 10.16, 16.1], [1.97, 6.77, 16.87], [2.62, 10.16, 16.87], [4.59, 10.16, 18.18], [0.0, 6.77, 18.18], [3.06, 6.77, 18.18], [1.53, 10.16, 18.18], [4.15, 12.24, 18.18], [0.44, 11.47, 18.18], [4.15, 8.08, 18.18], [0.44, 8.85, 18.18], [2.62, 10.16, 19.49], [1.97, 6.77, 19.49], [5.02, 10.16, 20.26], [5.68, 6.77, 20.26], [1.53, 6.78, 21.58], [3.05, 10.15, 21.58], [6.12, 10.16, 21.56], [4.59, 6.78, 21.57], [1.08, 8.85, 21.56], [3.5, 8.08, 21.56], [1.09, 11.47, 21.55], [3.5, 12.24, 21.55], [5.67, 6.78, 22.89], [5.02, 10.17, 22.87], [1.94, 6.78, 23.63], [2.59, 10.13, 23.64], [4.6, 10.16, 24.9], [-0.01, 6.78, 24.99], [3.01, 6.78, 24.97], [1.57, 10.15, 25.01], [4.24, 12.26, 24.87], [0.55, 11.52, 24.96], [4.13, 8.09, 24.96], [0.36, 8.91, 25.07], [2.75, 10.1, 26.22], [1.87, 6.78, 26.19], [4.03, 4.55, 48.51], [5.16, 6.81, 49.19], [0.52, 6.8, 47.02], [1.97, 4.55, 46.9], [3.59, 4.54, 44.77], [5.04, 6.8, 44.84], [0.49, 6.79, 42.69], [1.95, 4.53, 42.69], [3.55, 4.53, 40.57], [5.01, 6.79, 40.57], [0.49, 6.79, 38.44], [1.95, 4.53, 38.44], [3.55, 4.53, 36.32], [5.01, 6.79, 36.32], [0.49, 6.79, 34.2], [1.95, 4.53, 34.2], [3.58, 4.54, 32.11], [5.03, 6.79, 32.05], [0.48, 6.79, 29.87], [1.92, 4.55, 30.01], [3.7, 4.5, 28.12], [5.04, 6.79, 27.76], [4.03, 9.07, 48.51], [5.16, 11.32, 49.19], [0.52, 11.32, 47.02], [1.97, 9.06, 46.9], [3.59, 9.05, 44.77], [5.04, 11.31, 44.84], [0.49, 11.3, 42.69], [1.95, 9.05, 42.69], [3.55, 9.05, 40.57], [5.01, 11.3, 40.57], [0.49, 11.3, 38.44], [1.95, 9.05, 38.44], [3.55, 9.05, 36.32], [5.01, 11.3, 36.32], [0.49, 11.3, 34.2], [1.95, 9.05, 34.2], [3.58, 9.04, 32.11], [5.02, 11.3, 32.07], [0.51, 11.3, 29.93], [1.92, 9.03, 30.01], [3.7, 9.07, 28.13], [5.11, 11.32, 27.8], [4.03, 0.03, 48.51], [5.16, 2.29, 49.19], [0.52, 2.29, 47.02], [1.97, 0.03, 46.9], [3.59, 0.02, 44.77], [5.04, 2.28, 44.84], [0.49, 2.27, 42.69], [1.95, 0.01, 42.69], [3.55, 0.01, 40.57], [5.01, 2.27, 40.57], [0.49, 2.27, 38.44], [1.95, 0.01, 38.44], [3.55, 0.01, 36.32], [5.01, 2.27, 36.32], [0.49, 2.27, 34.2], [1.95, 0.01, 34.2], [3.6, 0.01, 32.13], [5.02, 2.28, 32.07], [0.51, 2.28, 29.93], [1.93, 0.01, 30.06], [3.67, 0.02, 28.13], [5.11, 2.26, 27.8]], "largest_force_eV_per_A": 0.069}, "run_times": ["structure search with the learned potential PET-MAD and D3 (210 atoms): 409 s on 16 vCPUs (Intel Xeon).", "r²SCAN+rVV10 potentials and edges of a bulk crystal in our DFT code, 2 runs (2 to 12 atoms): 6 to 7 s each on 16 vCPUs (AMD EPYC, Intel Xeon).", "HSE06 band edges of a bulk crystal in our DFT code, 2 runs (2 to 12 atoms): 10 to 11 s each on 16 vCPUs (AMD EPYC, Intel Xeon).", "r²SCAN+rVV10 relaxation of a slab in our DFT code, 3 runs (66 to 210 atoms): 127 to 2,854 s each on 16 vCPUs (Intel Xeon).", "r²SCAN+rVV10 single point of a slab in our DFT code, 3 runs (66 to 210 atoms): 86 to 702 s each on 16 vCPUs (AMD EPYC, Intel Xeon)."]}